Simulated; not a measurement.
{"formula": "La3PSe2", "space_group": "C2/m", "property": "Bader charges", "method": {"name": "r²SCAN+rVV10, with Bader's analysis of the density", "program": "our DFT code", "known_error": "In our tests on over 100 crystals, our DFT code's and VASP's mean charges of an element differed by 0.01 e in the median, and by about 0.3 e at most, in perchlorates, where our DFT code's match a calculation with all the electrons."}, "notes": ["A Bader charge is not an oxidation state: in a salt it's usually smaller, and in an alloy it also counts how the atoms share the space.", "Our own script averages the atoms' charges, and gives any maximum of the density on a bond between two like atoms of a non-metal or metalloid to those atoms.", "Electrons between the atoms, as in an electride, count as an atom's unless the density has a maximum there."], "caution": "The crystal's structure or ground state is in some doubt; see the notes after the results.", "values": {"mean_charges_e": {"La": 1.6, "P": -1.9, "Se": -1.45}, "mean_basin_volumes_Å3": {"La": 23.0, "P": 32.1, "Se": 33.2}}, "structure": {"cell": {"a": 7.415, "b": 12.847, "c": 7.463, "beta": 109.37}, "sites": [["La", "4i", 0.2639, 0, 0.7628], ["La", "8j", 0.249, 0.3285, 0.762], ["P", "4g", 0, 0.3331, 0], ["Se", "2a", 0, 0, 0], ["Se", "2d", 0, 0.5, 0.5], ["Se", "4h", 0, 0.1642, 0.5]], "relaxed_in": "r²SCAN+rVV10", "starting_structure": "a guess, made by putting other elements into another crystal's structure, and relaxing or resizing it with learned potentials"}, "ground_state": {"method": "r²SCAN+rVV10", "program": "our DFT code", "energy_above_hull_meV_per_atom": 0, "magnetic_order": "none"}, "notes_on_the_results": {"notes": ["The remaining notes are on the crystal's structure and ground state.", "Learned potentials relaxed some other structures of this formula and put them higher, and DFT didn't calculate them, so one may still be lower."]}, "run_times": {"this_property": ["Our DFT code, r²SCAN+rVV10 single point with Bader charges (12 atoms, 288 k-points): 25 s on 16 vCPUs (AMD EPYC)."]}}